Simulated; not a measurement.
{"property": "how strain changes a point defect's energies", "host": "In0.5Ga0.5As ordered in (001) planes", "formula": "InGaAs2", "defect": "W on a site of Ga", "symbol": "W_Ga", "method": "Plane-wave PAW DFT, in a supercell of 256 sites with one k-point away from Γ, Gaussian smearing of 0.01 eV and no symmetry, at 0 K and without vibrations, dispersion or spin–orbit coupling. Each charge starts from its own lowest site, structure and spin, which a search of many sites, rebonded shapes and random moves had found in r²SCAN and HSE06, without strain. HSE06 relaxed the atoms to 0.005 eV/Å without strain, and to 0.01 at each strain of the series. DD-r²SCAN and r²SCAN each moved the atoms again, without strain. Each method has its own lattice and elastic constants, and its cutoff's middle is 390 eV in HSE06, 450 eV in DD-r²SCAN and 450 eV in r²SCAN. DD-r²SCAN is a dielectric-dependent global hybrid on r²SCAN, whose 8.0% of exact exchange is the inverse of r²SCAN's optical permittivity. Each relaxed cell was searched for lower electronic states, with an open shell's net spin held. A strained one starts from the unstrained structure and magnetic order, so another form may come lower under strain. Dipoles come from the stress less the perfect supercell's, averaged over the defect's own symmetry. Charged formation energies have Kumagai and Oba's correction, with r²SCAN's static permittivity and its slope in the strain. Their dipoles take the band edge's own slope, in place of the program's estimated offset.", "known_error": "Against measurements, and as a share of their mean size, HSE06 missed the volumes of 12 dopants in Si, Ge, GaAs and diamond by 20% on average, the pressure shifts of 16 levels in Si, Ge, GaAs and InP by 19%, and the traceless dipoles of 6 defects in Si and diamond by 26%, with every clear sign right. Most of those levels' shifts are largely the band's own. No other host was checked, and so no oxide or nitride.", "definitions": "Strain and stress are positive in tension. The conventional cell's a lies along x and its b in the plane of x and y, and tensors are listed as xx, yy, zz, yz, xz and xy. The elastic dipole is minus the formation energy's slope in the strain, with the atoms' chemical potentials fixed. The relaxation volume is that energy's slope in the pressure, where 1 Å³ is 6.24 meV/GPa. It's the crystal's change of volume at a fixed number of sites. An atom's listed neighbours are only its nearest, and may leave out bonds that are over about a tenth longer. This ordered cell's [1 0 0] is zinc blende's [1 1 0]. A charged defect's values depend on where its electrons go, and have the Fermi level tied to the valence band's top unless they name the conduction band. Where a strain splits either edge, dipoles and slopes take its mean, while the series takes the highest valence state and the lowest conduction one. Under biaxial strain the crystal is a film on the named plane with a free face, and under uniaxial stress a bar along the named direction with free sides, both by linear elasticity. The values hold only for the printed form and its copies under the host's symmetry. Any form on an unlike site or along an unlike bond wasn't strained, though it can lie close in energy and have slopes of the other sign.", "notes": [], "host_crystal": {"space_group": "P-4m2", "a_b_c_Å": {"HSE06": [4.16, 4.16, 5.926], "DD-r²SCAN": [4.144, 4.144, 5.91], "r²SCAN": [4.153, 4.153, 5.922]}, "volume_per_atom_Å3": {"HSE06": 25.64, "DD-r²SCAN": 25.38, "r²SCAN": 25.54}, "bulk_modulus_GPa": {"HSE06": 64, "DD-r²SCAN": 66, "r²SCAN": 64}, "elastic_constants_in_HSE06_GPa": {"C11": 119, "C12": 24, "C13": 47, "C33": 100, "C44": 47, "C66": 25}, "band_gap_eV": {"HSE06": 0.61, "DD-r²SCAN": 0.67, "r²SCAN": 0.3}, "gap_under_pressure_meV_per_GPa": {"HSE06": 103.9, "DD-r²SCAN": 99.5, "r²SCAN": 96.0}, "dipole_to_add_per_unit_charge_for_the_conduction_band_in_HSE06_eV": [5.9, 5.9, 8.3, 0.0, 0.0, 0.0]}, "states": [{"charge": 1, "net_spin_μB": 2, "structure_in_HSE06": {"point_group_within_0.04_Å": "-42m", "in_words": "One W has 4 As at 2.47 Å, and lies on a site of Ga, which in the perfect crystal has 4 neighbours at a mean 2.49 Å. The largest moments, in μB, are 1.54 on W.", "nearest_atoms_Å": ["W 0.00 0.00 0.00", "As 2.07 0.00 -1.34", "As 0.00 -2.07 1.34", "As -2.07 0.00 -1.35", "As 0.00 2.07 1.34"]}, "Bader_charges_and_volumes_in_HSE06": "W +0.99 e and 22.0 Å³; the perfect host's As -0.83 e and 31.3 Å³; the perfect host's Ga +0.83 e and 17.1 Å³; the perfect host's In +0.84 e and 22.9 Å³", "elastic_dipole_eV": {"HSE06": [2.7, 2.7, -0.4, 0.0, 0.0, 0.0], "DD-r²SCAN": [3.0, 3.0, -0.1, 0.0, 0.0, 0.0], "r²SCAN": [2.9, 2.9, -0.1, 0.0, 0.0, 0.0]}, "relaxation_volume_Å3": {"HSE06": 4.4, "DD-r²SCAN": 4.9, "r²SCAN": 4.9}, "relaxation_volume_with_the_Fermi_level_at_the_conduction_band_Å3": {"HSE06": 21.0, "DD-r²SCAN": 20.8, "r²SCAN": 20.3}, "slopes_of_the_formation_energy": {"meV_per_%_of_biaxial_strain": {"(0 0 1)": {"HSE06": -58, "DD-r²SCAN": -61, "r²SCAN": -59}}, "meV_per_%_of_strain_under_uniaxial_stress": {"[1 0 0]": {"HSE06": -29, "DD-r²SCAN": -30, "r²SCAN": -29}}}}], "agreement_of_the_methods": "Each of the defect's volumes and slopes has 3 methods. Of the 4 that aren't close to zero, they agree on every sign, and their range is a median 5% of the largest size.", "series_in_HSE06": {"hydrostatic_pressure": {"volume_change_%": [-1.5, 0.0, 1.5], "pressure_GPa": [1.0, 0.0, -0.92], "band_gap_eV": [0.708, 0.608, 0.509], "charge_+1": {"change_in_formation_energy_meV": [27, 0, -25], "the_same_at_the_conduction_band_meV": [127, 0, -124], "mean_distance_from_W_to_its_4_nearest_As_Å": [2.464, 2.472, 2.48]}}, "biaxial_strain_on_(0 0 1)": {"strain_%": [-2.0, -1.0, 0.0, 1.0, 2.0], "stress_GPa": [-2.12, -1.02, 0.0, 0.96, 1.85], "volume_change_per_unit_strain": 1.05, "band_gap_eV": [0.675, 0.645, 0.608, 0.566, 0.484], "rise_of_the_valence_top_beyond_its_mean_slope_meV": [7, 2, 0, 1, 41], "what_spin–orbit_coupling_would_add_to_that_rise_meV": [1, 0, 0, 0, -10], "charge_+1": {"change_in_formation_energy_meV": [120, 59, 0, -58, -77], "the_same_at_the_conduction_band_meV": [187, 96, 0, -99, -201], "mean_distance_from_W_to_its_4_nearest_As_Å": [2.459, 2.465, 2.472, 2.478, 2.485]}}, "uniaxial_stress_along_[1 0 0]": {"strain_%": [-1.0, 0.0, 1.0], "stress_GPa": [-0.99, 0.0, 0.95], "volume_change_per_unit_strain": 0.52, "band_gap_eV": [0.587, 0.608, 0.552], "rise_of_the_valence_top_beyond_its_mean_slope_meV": [39, 0, 36], "what_spin–orbit_coupling_would_add_to_that_rise_meV": [-29, 0, -25], "charge_+1": {"change_in_formation_energy_meV": [67, 0, 6], "the_same_at_the_conduction_band_meV": [46, 0, -49], "mean_distance_from_W_to_its_4_nearest_As_Å": [2.468, 2.472, 2.475]}}}, "run_times": ["HSE06 relaxation and search for lower states of the perfect supercell, in the DFT code (256 atoms): 104 s on one H200.", "HSE06 relaxation and search for lower states, in the DFT code (256 atoms): 106 s on one H200.", "HSE06 relaxations and searches for lower states under strain of the perfect supercell, in the DFT code, 3 runs (256 atoms): 194 to 353 s each on one H200.", "HSE06 relaxations and searches for lower states under strain, in the DFT code (256 atoms): 755 s on one H200.", "DD-r²SCAN relaxation and search for lower states of the perfect supercell, in the DFT code (256 atoms): 133 s on one H200.", "DD-r²SCAN relaxation and search for lower states, in the DFT code (256 atoms): 148 s on one H200.", "r²SCAN relaxation and search for lower states of the perfect supercell, in the DFT code (256 atoms): 312 s on 32 vCPUs (AMD EPYC).", "r²SCAN relaxation and search for lower states, in the DFT code (256 atoms): 643 s on 32 vCPUs (Intel Xeon)."]}